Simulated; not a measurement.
{"title": "Br dissolved in RuAl, between its sites and at its vacancies", "series": ["Br in intermetallic compounds, at vacancies", "Br in intermetallic compounds, between the sites", "Light impurities in RuAl, at Al vacancies", "Light impurities in RuAl, at Ru vacancies", "Light impurities in RuAl, between the sites"], "method": "Plane-wave PAW DFT in VASP 6.6.1, in a neutral periodic cell of the ideal crystal, of fixed size, with no spin–orbit coupling. The supercells have no spin, though PBEsol tested the guest's main structures for a moment. The learned potentials PET-MAD-S 1.6 and PET-OMat-S 1.0 proposed structures and shaped the optimiser's steps, and give none of the values. r²SCAN relaxed them with quicker settings: a coarse 2×2×2 k-mesh, a smearing of 0.2 eV, a cutoff of 400 eV, and softer PAW datasets, some with fewer semicore shells. Those also gave the guest's force constants, by central differences with the host held still. Its final energies are single points at 500 eV, with the recommended or harder datasets, on a 5×5×5 mesh in the coarse mesh's density (Harris's energy), extrapolated from a smearing of 0.1 eV to none. For those each structure was given any symmetry that it had within 0.1 Å, and stretched to those datasets' lattice, which was relaxed at 800 eV. r²SCAN+rVV10, PBEsol and RPBE gave single points at those structures on the coarse mesh, stretched to each one's own lattice (for r²SCAN+rVV10 only to first order, by the pressure), and take r²SCAN's correction for the mesh and its force constants. Each relaxed its own gases and elements.", "search": "Each potential relaxed the guest from starts all over the crystal and within 2.8 Å of each vacancy, and shook the lowest forms. Forms with a neighbour of another element in the vacancy, and the guest at that neighbour's site, were also sought. r²SCAN screened the unlike low ones by single points, and relaxed the likeliest. A lower form can be missed, and the guest meets no other defect or guest. Twenty random cases were searched again, harder and from another seed but with the same potentials. They gave no lower interstitial, and one trap that was 0.04 eV lower. ", "definitions": "A solution energy is that of putting one guest atom in the crystal, in the lowest form found, and is positive where that costs energy. It's static unless it has the zero-point energies, of the guest and the gas alone. At a vacancy the guest may take the empty site or lie beside it, and the removed atom joins its own pure element (face-centred cubic Al; hexagonal close-packed Ru), so those energies are lower in a crystal that is poor in that element, and the sites are not for one equilibrium. A binding energy is that gained when an interstitial guest meets a vacancy that is already there. A solubility is the guests per host atom in equilibrium with 1 bar of each named gas, for an ideal gas and guests that don't meet. Above about −2 it only says how far the guest's activity must fall for the solution to be dilute, and any compound that the guest forms with the host would cap it. Values at a temperature count the guest's own harmonic vibrations and its equivalent places, but not the host's vibrations, expansion, melting or changes of phase, which can be worth a decade or two. A relaxation volume is the defect's swelling of the crystal at a fixed shape: the rise in the cell's pressure times its volume, over the bulk modulus for an even scaling of the perfect crystal. A free crystal's can differ much where the crystal is anisotropic or its atoms shift under pressure, and a small one even in sign. The strain energy is roughly what the even swelling would release, and hasn't been taken off.", "known_errors": "We found no sound measurement for this sort of guest and host, so these values are unchecked. In tests, a still finer mesh moved solution and binding energies by up to 0.07 eV (6%) in eight cases, harder datasets at 600 eV by up to 0.04 eV (1%) in six, and a self-consistent density moved five solution energies by up to 0.03 eV (1%). Seventeen metals' vacancies were within 3% of a second program's. The fine mesh's own correction can be 0.6 eV (20 to 60%), so the other methods, which borrow it, aren't wholly independent. The cell's size wasn't tested. Relaxation volumes come from the coarse mesh, and were up to 12% off for five interstitials, and probably about 20% for copper's vacancy, though one doubtful test gave 50%.", "doubts": ["Some of these results are doubtful; see the notes after them."], "host": {"name": "RuAl", "structure": "CsCl type", "space_group": "Pm-3m (221)", "r²SCAN lattice constants, Å": [2.983, 2.983, 2.983], "r²SCAN bulk modulus, under a uniform stretch with no relaxation, GPa": 222, "supercell": "108 sites, about 13 Å or more from their images", "formation energy, eV per atom": {"r²SCAN": -0.72, "r²SCAN+rVV10": -0.71, "PBEsol": -0.63, "RPBE": -0.64}, "r²SCAN mean Bader charges, e": {"Ru": -2.05, "Al": 2.05}}, "forms": {"as an interstitial": {"solution energy, eV": {"from Br₂ gas": {"static": {"r²SCAN": 6.93, "r²SCAN+rVV10": 6.83, "PBEsol": 6.57, "RPBE": 6.97}, "with zero-point energies": {"r²SCAN": 6.97, "r²SCAN+rVV10": 6.87, "PBEsol": 6.61, "RPBE": 7.01}}, "from HBr, leaving H₂": {"static": {"r²SCAN": 7.47, "r²SCAN+rVV10": 7.37, "PBEsol": 7.1, "RPBE": 7.45}, "with zero-point energies": {"r²SCAN": 7.5, "r²SCAN+rVV10": 7.39, "PBEsol": 7.12, "RPBE": 7.47}}}, "agreement": "r²SCAN, r²SCAN+rVV10, PBEsol and RPBE put the static solution energy from Br₂ gas from 6.57 to 6.97 eV, a spread of 6% of r²SCAN's value.", "log₁₀ of the solubility in this form": {"under Br₂": {"100 °C": {"r²SCAN": -99.2, "r²SCAN+rVV10": -97.9, "PBEsol": -94.3, "RPBE": -99.7}, "400 °C": {"r²SCAN": -57.3, "r²SCAN+rVV10": -56.5, "PBEsol": -54.5, "RPBE": -57.6}, "800 °C": {"r²SCAN": -37.8, "r²SCAN+rVV10": -37.3, "PBEsol": -36.0, "RPBE": -37.9}}, "under HBr and H₂": {"100 °C": {"r²SCAN": -106.9, "r²SCAN+rVV10": -105.5, "PBEsol": -101.9, "RPBE": -106.6}, "400 °C": {"r²SCAN": -61.7, "r²SCAN+rVV10": -60.9, "PBEsol": -58.9, "RPBE": -61.6}, "800 °C": {"r²SCAN": -40.7, "r²SCAN+rVV10": -40.2, "PBEsol": -38.9, "RPBE": -40.6}}}, "r²SCAN's lowest form": {"form": "The guest lies 1.49 Å from the nearest site, which is one of Al. Sites with no atom of their own within 0.7 Å: Al (1.5 Å from the guest), Al (1.5 Å from the guest). An atom of Al (2.2 Å from the guest) lies off the sites, or shares one. An atom of Al (2.2 Å from the guest) lies off the sites, or shares one.", "guest's nearest atoms' distances, Å": {"Al": [2.2, 2.2], "Ru": [2.32, 2.32, 2.32, 2.32]}, "guest's Bader charge, e": -0.8, "guest's Bader volume, Å³": 15.5, "quanta of the guest's vibrations, meV": [34, 34, 34], "relaxation volume, Å³": 28.3, "strain energy of the fixed cell, eV": 0.39, "atoms around the guest (x y z from it, Å)": "Al 0.00 0.00 -2.20; Al 0.00 0.00 2.20; Ru -1.64 -1.64 0.00; Ru 1.64 1.64 0.00; Ru 1.64 -1.64 0.00; Ru -1.64 1.64 0.00; Al -3.00 0.00 1.57; Al 0.00 -3.00 1.57; Al 3.00 0.00 -1.57; Al 0.00 3.00 -1.57; Al 3.00 0.00 1.57; Al 0.00 3.00 1.57; Al -3.00 0.00 -1.57; Al 0.00 -3.00 -1.57"}}, "at the Al vacancy": {"lone vacancy's formation energy, eV": {"r²SCAN": 3.88, "r²SCAN+rVV10": 3.97, "PBEsol": 3.8, "RPBE": 3.55}, "solution energy, with the making of the vacancy, eV": {"from Br₂ gas": {"static": {"r²SCAN": 4.31, "r²SCAN+rVV10": 4.08, "PBEsol": 3.65, "RPBE": 4.49}, "with zero-point energies": {"r²SCAN": 4.34, "r²SCAN+rVV10": 4.1, "PBEsol": 3.67, "RPBE": 4.51}}, "from HBr, leaving H₂": {"static": {"r²SCAN": 4.86, "r²SCAN+rVV10": 4.61, "PBEsol": 4.18, "RPBE": 4.97}, "with zero-point energies": {"r²SCAN": 4.86, "r²SCAN+rVV10": 4.61, "PBEsol": 4.18, "RPBE": 4.97}}}, "binding energy, eV": {"static": {"r²SCAN": 6.5, "r²SCAN+rVV10": 6.73, "PBEsol": 6.73, "RPBE": 6.04}, "with zero-point energies": {"r²SCAN": 6.52, "r²SCAN+rVV10": 6.75, "PBEsol": 6.75, "RPBE": 6.06}}, "agreement": "r²SCAN, r²SCAN+rVV10, PBEsol and RPBE put the static binding energy from 6.04 to 6.73 eV, a spread of 11% of r²SCAN's value.", "log₁₀ of the vacancies per host atom that would trap half of the guests": {"100 °C": {"r²SCAN": -87.4, "r²SCAN+rVV10": -90.5, "PBEsol": -90.5, "RPBE": -81.1}, "400 °C": {"r²SCAN": -48.3, "r²SCAN+rVV10": -50.0, "PBEsol": -50.0, "RPBE": -44.8}, "800 °C": {"r²SCAN": -30.1, "r²SCAN+rVV10": -31.2, "PBEsol": -31.2, "RPBE": -27.9}}, "the lone vacancy, in r²SCAN": "Its lowest form found isn't the plain one. Site with no atom of its own within 0.7 Å: Ru (2.6 Å from the emptied site). An atom of Ru (0.3 Å from the emptied site) stands on a site of Al.", "in r²SCAN": {"form": "The guest is on a site of Al, 0.0 Å from its centre.", "guest's nearest atoms' distances, Å": {"Ru": [2.54, 2.54, 2.54, 2.54, 2.54, 2.54, 2.54, 2.54], "Al": [3.11, 3.11, 3.11, 3.11, 3.11, 3.11]}, "guest's Bader charge, e": -0.32, "guest's Bader volume, Å³": 14.2, "quanta of the guest's vibrations, meV": [21, 21, 21], "relaxation volume, Å³": 3.1, "strain energy of the fixed cell, eV": 0.0, "atoms around the guest (x y z from it, Å)": "Ru 1.47 -1.47 -1.47; Ru -1.47 1.47 -1.47; Ru 1.47 1.47 1.47; Ru -1.47 -1.47 -1.47; Ru 1.47 -1.47 1.47; Ru -1.47 1.47 1.47; Ru -1.47 -1.47 1.47; Ru 1.47 1.47 -1.47; Al -3.11 0.00 0.00; Al 0.00 0.00 3.11; Al 0.00 -3.11 0.00; Al 0.00 0.00 -3.11; Al 3.11 0.00 0.00; Al 0.00 3.11 0.00"}}, "at the Ru vacancy": {"lone vacancy's formation energy, eV": {"r²SCAN": 1.81, "r²SCAN+rVV10": 1.9, "PBEsol": 1.77, "RPBE": 1.62}, "solution energy, with the making of the vacancy, eV": {"from Br₂ gas": {"static": {"r²SCAN": 3.55, "r²SCAN+rVV10": 3.36, "PBEsol": 3.08, "RPBE": 3.65}, "with zero-point energies": {"r²SCAN": 3.55, "r²SCAN+rVV10": 3.37, "PBEsol": 3.08, "RPBE": 3.65}}, "from HBr, leaving H₂": {"static": {"r²SCAN": 4.09, "r²SCAN+rVV10": 3.9, "PBEsol": 3.61, "RPBE": 4.12}, "with zero-point energies": {"r²SCAN": 4.08, "r²SCAN+rVV10": 3.88, "PBEsol": 3.6, "RPBE": 4.11}}}, "binding energy, eV": {"static": {"r²SCAN": 5.2, "r²SCAN+rVV10": 5.37, "PBEsol": 5.26, "RPBE": 4.94}, "with zero-point energies": {"r²SCAN": 5.23, "r²SCAN+rVV10": 5.4, "PBEsol": 5.3, "RPBE": 4.98}}, "agreement": "r²SCAN, r²SCAN+rVV10, PBEsol and RPBE put the static binding energy from 4.94 to 5.37 eV, a spread of 8% of r²SCAN's value.", "log₁₀ of the vacancies per host atom that would trap half of the guests": {"100 °C": {"r²SCAN": -71.6, "r²SCAN+rVV10": -73.9, "PBEsol": -72.4, "RPBE": -68.1}, "400 °C": {"r²SCAN": -40.2, "r²SCAN+rVV10": -41.5, "PBEsol": -40.7, "RPBE": -38.4}, "800 °C": {"r²SCAN": -25.7, "r²SCAN+rVV10": -26.5, "PBEsol": -26.0, "RPBE": -24.5}}, "in r²SCAN": {"form": "The guest is on a site of Ru, 0.0 Å from its centre.", "guest's nearest atoms' distances, Å": {"Al": [2.79, 2.79, 2.79, 2.79, 2.79, 2.79, 2.79, 2.79], "Ru": [2.96, 2.96, 2.96, 2.96, 2.96, 2.96]}, "guest's Bader charge, e": -0.8, "guest's Bader volume, Å³": 19.5, "quanta of the guest's vibrations, meV": [11, 11, 11], "relaxation volume, Å³": 9.6, "strain energy of the fixed cell, eV": 0.04, "atoms around the guest (x y z from it, Å)": "Al -1.61 1.61 1.61; Al 1.61 -1.61 1.61; Al -1.61 -1.61 -1.61; Al -1.61 -1.61 1.61; Al 1.61 1.61 -1.61; Al 1.61 1.61 1.61; Al -1.61 1.61 -1.61; Al 1.61 -1.61 -1.61; Ru 0.00 0.00 2.96; Ru -2.96 0.00 0.00; Ru 0.00 -2.96 0.00; Ru 2.96 0.00 0.00; Ru 0.00 0.00 -2.96; Ru 0.00 2.96 0.00"}}}, "notes_on_the_results": {"doubts": ["The fixed cell holds 0.39 eV of strain with the lowest interstitial, and in a larger one its energy would probably be lower by half of that or more."]}, "run_times": ["a perfect crystal, relaxed in r²SCAN in VASP, 4 runs (1 to 2 atoms): 42 to 171 s each on 32 vCPUs (AMD EPYC, Intel Xeon).", "a perfect crystal, relaxed in PBEsol in VASP, 3 runs (1 to 2 atoms): 27 to 61 s each on 32 vCPUs (AMD EPYC).", "a perfect crystal, relaxed in RPBE in VASP, 3 runs (1 to 2 atoms): 25 to 104 s each on 32 vCPUs (AMD EPYC).", "a perfect crystal, relaxed in r²SCAN+rVV10 in VASP, 3 runs (1 to 2 atoms): 52 to 169 s each on 32 vCPUs (AMD EPYC, Intel Xeon).", "a reference gas, relaxed in r²SCAN in VASP, with its vibrations, 3 runs (2 atoms): 171 to 225 s each on 16 vCPUs (AMD EPYC).", "a reference gas, relaxed in PBEsol in VASP, with its vibrations, 3 runs (2 atoms): 78 to 195 s each on 16 vCPUs (AMD EPYC).", "a reference gas, relaxed in RPBE in VASP, with its vibrations, 3 runs (2 atoms): 80 to 177 s each on 16 vCPUs (AMD EPYC).", "a reference gas, relaxed in r²SCAN+rVV10 in VASP, with its vibrations, 3 runs (2 atoms): 389 to 766 s each on 16 vCPUs (AMD EPYC).", "single points in r²SCAN and r²SCAN+rVV10 in VASP, with Bader charges by critic2, and r²SCAN's levels on the fine mesh, 9 runs (107 to 109 atoms): 2,597 to 5,252 s each on 32 vCPUs (AMD EPYC, Intel Xeon).", "a PBEsol single point in VASP, on the coarse mesh, 9 runs (107 to 109 atoms): 600 to 1,175 s each on 16 vCPUs (AMD EPYC, Intel Xeon).", "a RPBE single point in VASP, on the coarse mesh, 9 runs (107 to 109 atoms): 693 to 1,127 s each on 16 vCPUs (AMD EPYC, Intel Xeon).", "a search for forms and paths with the learned potential PET-MAD-S 1.6, which only proposes structures (109 atoms): 1,544 s on 8 vCPUs (AMD EPYC).", "a search for forms and paths with the learned potential PET-OMat-S 1.0, which only proposes structures (109 atoms): 656 s on 8 vCPUs (AMD EPYC).", "the choice of the next runs, with any further paths from the learned potential PET-MAD-S 1.6, 19 runs: 2 to 200 s each on 4 vCPUs (AMD EPYC, Intel Xeon).", "a r²SCAN single point in VASP, to screen a proposed structure, 69 runs (107 to 109 atoms): 448 to 1,638 s each on 16 vCPUs (AMD EPYC, Intel Xeon).", "a r²SCAN relaxation in VASP, with the guest's force constants, 6 runs (108 to 109 atoms): 1,113 to 5,736 s each on 32 vCPUs (AMD EPYC, Intel Xeon).", "a r²SCAN search for a saddle in VASP, with the guest's force constants and a descent to its ends, 7 runs (109 atoms): 2,533 to 6,180 s each on 32 vCPUs (AMD EPYC, Intel Xeon).", "a r²SCAN search for a saddle in VASP, from an elastic band, with the guest's force constants and a descent to its ends, 2 runs (109 atoms): 5,775 to 9,355 s each on 32 vCPUs (AMD EPYC, Intel Xeon).", "PBEsol single points in VASP, with and without spin, 4 runs (108 to 109 atoms): 1,038 to 1,724 s each on 16 vCPUs (AMD EPYC, Intel Xeon).", "a search for single sites' forms with the learned potential PET-MAD-S 1.6, which only proposes structures, 2 runs (107 atoms): 273 to 316 s each on 4 vCPUs (AMD EPYC).", "a search for single sites' forms with the learned potential PET-OMat-S 1.0, which only proposes structures, 2 runs (107 atoms): 238 to 246 s each on 4 vCPUs (AMD EPYC).", "a r²SCAN relaxation in VASP, 2 runs (107 atoms): 880 to 1,251 s each on 32 vCPUs (AMD EPYC).", "a search for the guest's forms at a vacancy with the learned potential PET-MAD-S 1.6, which only proposes structures, 4 runs (108 atoms): 136 to 375 s each on 8 vCPUs (AMD EPYC, Intel Xeon).", "a search for the guest's forms at a vacancy with the learned potential PET-OMat-S 1.0, which only proposes structures, 2 runs (108 atoms): 116 to 187 s each on 8 vCPUs (AMD EPYC, Intel Xeon)."]}